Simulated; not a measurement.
{"formula": "AgGa5Se8", "space_group": "C2", "property": "lattice thermal conductivity", "of": {"temperature_K": 600}, "method": {"name": "the phonons' Boltzmann equation with three-phonon, four-phonon and isotope scattering, and wave-like tunnelling between branches, on forces from r²SCAN", "program": "The DFT code, phono3py 4.13 and FourPhonon 1.3, with our own scripts for the force constants", "known_error": "In our test of r²SCAN near 300 K on 44 crystals that are bonded in three dimensions, it lay typically 13% above single crystals' measured values and 50% above polycrystals', and one in ten was off by a factor of 2."}, "notes": ["The crystal is taken as perfectly ordered, and any mixing of its elements on one kind of site, as in a solid solution, would usually lower the conductivity, and greatly if their masses differ widely.", "The conductivity is a mean over directions, for the perfect lattice as it is at 0 K, whether or not that survives to this temperature.", "The force constants were fitted to the forces in 142 randomly displaced supercells, with Born charges found by perturbation theory with r²SCAN.", "The strongest bonds set the cubic forces' share, which says little of a loosely held atom.", "The carriers' medians are weighted by the heat that each mode carries, and that of the free path needn't be the product of the other two. These medians follow whichever modes still carry the heat, so more scattering can raise them.", "Branches are counted from the lowest at each wavevector.", "The phonons' mesh has 490 wavevectors, and a listed mode's share of the heat is that of all its equivalent wavevectors together. The modes nearest Γ also stand for the longer waves that the mesh misses, so their shares, and those of the lowest frequencies, depend on the mesh. The four-phonon rates are sampled at random, so the lifetime and share of a mode that is scattered mostly that way can be far off.", "Tunnelling between branches is in the conductivity, and is left out of the shares of the heat and of the medians.", "An element's sites are numbered in the order in which the structure lists them.", "Wavevectors q are in the reciprocal axes of the conventional cell.", "The remaining notes are on the crystal's structure and ground state.", "r²SCAN puts Cu's and Ag's filled d levels too high, so such a compound's gap is typically 0.6 to 1.1 eV too narrow, and can close."], "structure": {"cell": {"a": 7.946, "b": 11, "c": 7.99, "beta": 90.55}, "sites": [["Ag", "2a", 0, 0, 0], ["Ga", "2a", 0, 0.4788, 0], ["Ga", "2b", 0, 0.0108, 0.5], ["Ga", "2b", 0, 0.4932, 0.5], ["Ga", "4c", 0.2356, 0.2445, 0.2505], ["Se", "4c", -0.0001, 0.6218, 0.248], ["Se", "4c", 0.0224, 0.1374, 0.7376], ["Se", "4c", 0.2432, 0.8689, 0.4907], ["Se", "4c", 0.2433, 0.3534, 0.9927]], "relaxed_in": "r²SCAN", "starting_structure": "a guess, made by putting other elements into another crystal's structure, and relaxing or resizing it with learned potentials"}, "values": {"conductivity_W_per_m_K": 1.3, "conductivity_by_axis_W_per_m_K": {"a": 1.2, "b": 1.4, "c": 1.2}, "principal_conductivities_W_per_m_K": [1.2, 1.3, 1.4], "isotopically_pure_conductivity_W_per_m_K": 1.3, "conductivity_in_100_nm_grains_W_per_m_K": 0.91, "conductivity_by_axis_within_one_100_nm_grain_W_per_m_K": {"a": 0.9, "b": 0.98, "c": 0.86}, "frequency_below_which_heat_is_carried_in_100_nm_grains_cm-1": {"50%": 33, "90%": 84}, "percent_of_heat_by_the_lowest_three_branches_in_100_nm_grains": 70, "lattice_thermal_diffusivity_mm2_per_s": 0.78, "isochoric_heat_capacity_MJ_per_m3_K": 1.64, "heat_carriers": {"median_free_path_nm": 36, "median_speed_km_per_s": 1.8, "median_lifetime_ps": 17, "percent_of_heat_capacity_that_carries_half_the_heat": 0.43}, "frequency_below_which_heat_is_carried_cm-1": {"50%": 27, "90%": 72}, "percent_of_heat_by_frequency_cm-1": {"0 to 10": 3, "10 to 20": 26, "20 to 30": 30, "30 to 40": 16, "40 to 50": 7, "50 to 60": 5, "60 to 70": 3, "70 to 80": 3, "80 to 90": 2, "90 to 100": 2, "over 100": 4}, "percent_of_heat_by_branch": {"1": 33, "2": 23, "3": 23, "4": 3, "5": 2, "6": 3, "7 to 42": 14}, "modes_that_carry_the_most_heat": [{"branch": 3, "at": "q = (0, 1/5, 0)", "equivalent_wavevectors": 2, "frequency_cm-1": 21, "speed_km_per_s": 3.4, "lifetime_ps": 45, "percent_of_heat": 4.2}, {"branch": 1, "at": "q = (1/7, 0, 0)", "equivalent_wavevectors": 2, "frequency_cm-1": 10, "speed_km_per_s": 1.6, "lifetime_ps": 130, "percent_of_heat": 2.9}, {"branch": 1, "at": "q = (0, 0, 1/7)", "equivalent_wavevectors": 2, "frequency_cm-1": 10, "speed_km_per_s": 1.7, "lifetime_ps": 130, "percent_of_heat": 2.9}, {"branch": 3, "at": "q = (0, 0, 1/7)", "equivalent_wavevectors": 2, "frequency_cm-1": 21, "speed_km_per_s": 3.4, "lifetime_ps": 31, "percent_of_heat": 2.8}, {"branch": 3, "at": "q = (1/7, 0, 0)", "equivalent_wavevectors": 2, "frequency_cm-1": 21, "speed_km_per_s": 3.4, "lifetime_ps": 28, "percent_of_heat": 2.5}, {"branch": 1, "at": "q = (0, 1/5, 1/7)", "equivalent_wavevectors": 4, "frequency_cm-1": 15, "speed_km_per_s": 1.8, "lifetime_ps": 52, "percent_of_heat": 2.3}, {"branch": 1, "at": "q = (0, 1/5, 0)", "equivalent_wavevectors": 2, "frequency_cm-1": 12, "speed_km_per_s": 2.4, "lifetime_ps": 47, "percent_of_heat": 2.2}, {"branch": 1, "at": "q = (1/7, 1/5, 0)", "equivalent_wavevectors": 4, "frequency_cm-1": 15, "speed_km_per_s": 1.8, "lifetime_ps": 50, "percent_of_heat": 2.1}], "heat_capacity_weighted_anharmonic_linewidth_percent_of_frequency": 3.3, "that_linewidth_without_four_phonon_scattering_percent": 2.1, "cubic_forces_at_classical_thermal_displacements_percent_of_harmonic": 26, "four_phonon_percent_of_heat_carrying_phonons_scattering": 23, "tunnelling_percent_of_conductivity": 12}, "ground_state": {"method": "r²SCAN", "program": "dft", "energy_above_hull_meV_per_atom": 6, "magnetic_order": "none"}, "notes_on_the_results": {"notes": ["The direction of the lowest principal value lies 39° from c.", "The conductivity would be 30% higher without four-phonon scattering, and unchanged in the relaxation-time approximation.", "Our own correction for the longest sound waves, which phono3py's mesh samples poorly, gives 16% of the conductivity.", "The grains' walls are taken to scatter every phonon. The conductivity in grains includes 0.16 W/(m K) of tunnelling, which was calculated again with the walls' scattering added to the modes' widths. The values by axis within one grain include tunnelling.", "Tunnelling isn't calculated again for the mean values without four-phonon scattering and with one isotope of each element, but is held at 0.15 W/(m K).", "By the fitted force constants, the lowest optical mode at Γ is 42 cm⁻¹, moving the atoms mostly along c, with 46% of its kinetic energy on Ag, 40% on Se (21% on Se2) and 14% on Ga; and the lowest mode of the waves that double the cell, at q = (0, 0, 1/2), is 32 cm⁻¹, moving the atoms mostly along a, with 59% of its kinetic energy on Se (24% on Se3 and 18% on Se2) and 40% on Ga (16% on Ga4 and 12% on Ga2). Under 40 cm⁻¹ the fit can be off by tens of cm⁻¹, and can hide a weak instability. A mode can be low because its atoms are heavy, so these shares needn't show which atom is held most loosely.", "A separate calculation of its harmonic spectrum, by frozen waves, found no imaginary mode at its own wavevectors."]}, "run_times": {"this_property": ["Drawing of randomly displaced supercells: 1 s on 4 vCPUs (AMD EPYC).", "r²SCAN single point, 132 runs: from 9 s (56 atoms, 4 k-points) to 1.8 min (70 atoms, 12 k-points) on 16 vCPUs, summing to 70 min.", "r²SCAN single point, 14 runs (42 atoms): from 42 s (4 k-points) to 75 s (6 k-points) on 4 vCPUs (Intel Xeon), summing to 14 min.", "r²SCAN DFPT permittivity and Born charges with their ground state (14 atoms, 128 k-points, further k-points of its own for the field's response): 5.5 min on 16 vCPUs (Intel Xeon).", "phono3py and FourPhonon, phonon Boltzmann transport with three-phonon scattering and randomly sampled four-phonon processes, after a fit of force constants to given forces (14 atoms, 490 three-phonon q-points): 7.1 min on 16 vCPUs (Intel Xeon).", "Together these used 23 vCPU-hours."]}}